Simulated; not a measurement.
{"material": "P2₁3 RuSi(110) on P-4m2 AlInAs₂(112) [zincblende (110)]", "family": "junctions of semiconductors and insulators", "design": {"substrate": "AlInAs2", "film": "RuSi", "fit": 1}, "method": "One abrupt interface between two stoichiometric slabs in vacuum, at 0 K, with the film strained to the substrate. Indices are on the axes of each space group's standard setting. Each crystal was relaxed beforehand in r²SCAN+rVV10 in VASP. The learned potential PET-MAD ranked its faces and endings, and with D3 chose the arrangement, and but for magnetic metals and some other magnets set the film's thinning and inner displacements and each slab's far face, which DFT holds as they are. r²SCAN+rVV10 in our DFT code (PAW, 480 eV, dipole correction) relaxed up to 6 Å on each side of the interface, and the same atoms of each slab alone, for up to three pairs of endings. The values are those of the pair with the highest work of separation less the cost of its two cuts, which is the potential's less what the bare slabs gain in DFT. Band edges are those of the unstrained bulk crystals in HSE06, plus any spin–orbit shift from r²SCAN in VASP, lined up by the atoms' potentials in each slab's middle, and followed to the interface along any field there.", "check_against_measurements": {"summary": "The valence offsets were compared with published measurements on 103 pairs, whatever face was measured, and the conduction offsets on 40, many of them derived from measured gaps. They were 0.91 and 0.93 eV off (root mean square). Half of the valence offsets were within 0.38 eV, but 19 missed by over 1 eV, and the worst by 3.9 eV. Sorted afterwards, those with a face that is said to be made neutral by a partly filled plane, or with a warning of a field, did no better than predicting no change, and those with a gap of over 6 eV were about 1.2 eV off. The work and the dipole are unchecked. About a fifth of the library was added after this comparison: most of its magnets, ordered alloys and semimetals, every crystal of over 24 atoms, and those with Pr, Nd or a noble gas.", "properties": {"valence offset": {"bar": "missed, with a mean error in a change of 0.92 eV, against a bar of 0.35 and 1.76 for predicting no change", "least_change_taken_as_resolved": "0.95 eV"}, "conduction offset": {"bar": "missed, with a mean error in a change of 0.70 eV, against a bar of 0.35 and 1.42 for predicting no change", "least_change_taken_as_resolved": "0.95 eV"}}}, "warnings": ["AlInAs₂ is a small ordered cell, which stands for a crystal whose mixed atoms are usually disordered. Its gap and band edges may differ from a random one's by a few tenths of an eV.", "Nothing tests how far the two crystals would react in time, or whether this interface could be grown. Other faces, endings or oxygen contents can give very different values."], "caution": "Some of these results are doubtful; see the notes after them.", "substrate": {"formula": "AlInAs2", "space_group": "P-4m2", "lattice_lengths_A": [4.14, 4.14, 5.898], "face": "(112)", "cells_in_the_ending": 1, "outer_planes_before_relaxing": "AlInAs₂, AlInAs₂ at 2.2 Å", "on_the_relaxed_bare_face": "each element's outermost atom lies at a depth of 0.0 Å for As, 0.7 Å for In and 0.8 Å for Al", "hse06_gap_eV": 1.4, "r2scan_rvv10_gap_without_spin_orbit_coupling_eV": 1.22, "spin_orbit_coupling_included": true, "bare_ionisation_energy_eV": 5.35, "bare_electron_affinity_eV": 3.95}, "film": {"formula": "RuSi", "space_group": "P2_13", "lattice_lengths_A": [4.701, 4.701, 4.701], "face": "(110)", "cells_in_the_ending": 1, "outer_planes_before_relaxing": "Si, RuSi at 0.6 Å, Ru₂ at 1.4 Å, RuSi at 2.2 Å", "on_the_relaxed_bare_face": "each element's outermost atom lies at a depth of 0.0 Å for Si and 0.5 Å for Ru", "note": "The lattice lengths are the unstrained crystal's, and the bare levels the strained film's.", "hse06_gap_eV": 0.7, "r2scan_rvv10_gap_without_spin_orbit_coupling_eV": 0.3, "spin_orbit_coupling_included": true, "bare_ionisation_energy_eV": 5.42, "bare_electron_affinity_eV": 4.73}, "fit": "3 cells of RuSi(110) on 2 of AlInAs₂(112), with [1-11] along [11-1], in 97.3 Å² and 256 atoms; the film is strained by +2.1% and +1.7% in the plane and −1.3% along its normal", "values": {"valence_offset_eV": 0.83, "conduction_offset_eV": 0.12, "work_of_separation_J_per_m2": 1.81, "shortest_distance_across_A": 2.41, "interface_dipole_eV": 0.9, "alignment": "between types I and II, as the two conduction edges are nearly level"}, "standard_errors": {}, "definitions": {"valence_offset_eV": "The film's valence edge less the substrate's.", "conduction_offset_eV": "The film's conduction edge less the substrate's.", "work_of_separation_J_per_m2": "The energy to part the interface into two relaxed slabs, with the film still strained.", "shortest_distance_across_A": "The shortest distance between an atom of the substrate and one of the film.", "interface_dipole_eV": "How far joining raises the film's levels against the substrate's, from where a common vacuum level puts them."}, "search": ["the learned potential PET-MAD, with D3's dispersion, relaxed 32 placings, and has a work of separation of 2.04 J/m² for this one", "AlInAs₂ ends, before relaxing and in one cell of its face, in AlInAs₂, AlInAs₂ at 2.2 Å", "RuSi ends, before relaxing and in one cell of its face, in Si, RuSi at 0.6 Å, Ru₂ at 1.4 Å, RuSi at 2.2 Å", "AlInAs₂'s indices are on its ordered cell's axes, and its (112) is the (110) face of its parent zincblende", "RuSi is chiral, and the search may have laid it in either hand"], "other_endings": [], "bonding": "shortest distance across 2.41 Å (Si–As, the film's atom first); contacts within 1.17 times their covalent radii and 0.7 Å of both atoms' shortest: Si–As 4.1 per nm² at 2.41–2.69 Å, Ru–Al 4.1 per nm² at 2.50–2.65 Å, Ru–As 8.2 per nm² at 2.56–2.78 Å, Si–Al 2.1 per nm² at 2.60–2.68 Å, Ru–In 4.1 per nm² at 2.62–2.87 Å, Si–In 2.1 per nm² at 2.83–2.92 Å", "structure": {"cell_A": [[0.0, 8.311, 0.0], [-11.709, 0.0, 0.0], [0.0, 0.0, 60.48]], "symbols": "As In Al As As In Al As As In Al As As In Al As As In Al As As In Al As As In Al As As In Al As As In Al As As In Al As As In Al As As In Al As As In Al As As In Al As As In Al As As In Al As As In Al As As In Al As As In Al As As In Al As As In Al As As In Al As Si Ru Si Ru Ru Ru Si Si Si Ru Si Ru Ru Ru Si Si Si Ru Si Ru Ru Ru Si Si Si Ru Si Ru Ru Ru Si Si Si Ru Si Ru Ru Ru Si Si Si Ru Si Ru Ru Ru Si Si Si Ru Si Ru Ru Ru Si Si Si Ru Si Ru Ru Ru Si Si Si Ru Si Ru Ru Ru Si Si Si Ru Si Ru Ru Ru Si Si Si Ru Si Ru Ru Ru Si Si Si Ru Si Ru Ru Ru Si Si Si Ru Si Ru Ru Ru Si Si Si Ru Si Ru Ru Ru Si Si Si Ru Si Ru Ru Ru Si Si Si Ru Si Ru Ru Ru Si Si Si Ru Si Ru Ru Ru Si Si Si Ru Si Ru Ru Ru Si Si Si Ru Si Ru Ru Ru Si Si Si Ru Si Ru Ru Ru Si Si Si Ru Si Ru Ru Ru Si Si", "substrate_atoms": 88, "positions_from_the_learned_potential_A": [[-1.55, 1.82, 7.93], [-6.28, 4.05, 8.7], [-0.43, 8.14, 8.74], [-1.75, 6.2, 8.11], [-4.4, 8.08, 10.26], [-2.91, 1.93, 10.21], [-2.93, 6.1, 10.26], [-4.37, 4.1, 10.45], [-1.48, 6.02, 12.3], [-5.88, 8.2, 12.43], [-5.87, 4.03, 12.43], [-1.5, 2.05, 12.47], [-4.39, 3.96, 14.39], [-2.93, 6.12, 14.48], [-2.93, 1.97, 14.48], [-4.39, 8.29, 14.57], [-1.46, 1.9, 16.47], [-0.0, 4.06, 16.56], [-5.85, 8.22, 16.56], [-1.46, 6.23, 16.65], [-4.39, 8.14, 18.55], [-2.93, 2.0, 18.64], [-2.93, 6.16, 18.64], [-4.39, 4.17, 18.73], [-1.46, 6.08, 20.63], [-5.85, 8.25, 20.71], [-0.0, 4.09, 20.71], [-1.46, 2.11, 20.8], [-4.39, 4.02, 22.7], [-2.93, 6.19, 22.79], [-2.93, 2.03, 22.79], [-4.39, 0.04, 22.88], [-1.43, 1.98, 24.85], [-5.85, 4.05, 24.87], [-5.93, 8.3, 24.75], [-1.46, 6.24, 24.95], [-4.25, 8.21, 26.5], [-2.9, 2.12, 27.03], [-3.1, 6.06, 26.76], [-4.57, 4.14, 27.15], [-1.69, 5.98, 28.75], [-5.57, 0.1, 28.61], [-5.6, 4.1, 29.56], [-2.44, 2.02, 29.73], [-7.4, 1.82, 7.93], [-0.42, 4.05, 8.7], [-6.29, 8.14, 8.74], [-7.6, 6.2, 8.11], [-10.25, 8.08, 10.26], [-8.76, 1.93, 10.21], [-8.78, 6.1, 10.26], [-10.23, 4.1, 10.45], [-7.33, 6.02, 12.3], [-0.02, 8.2, 12.43], [-0.01, 4.03, 12.43], [-7.36, 2.05, 12.47], [-10.25, 3.96, 14.39], [-8.78, 6.12, 14.48], [-8.78, 1.97, 14.48], [-10.25, 8.29, 14.57], [-7.32, 1.9, 16.47], [-5.85, 4.06, 16.56], [0.0, 8.22, 16.56], [-7.32, 6.23, 16.65], [-10.25, 8.14, 18.55], [-8.78, 2.0, 18.64], [-8.78, 6.16, 18.64], [-10.25, 4.17, 18.73], [-7.32, 6.08, 20.63], [0.0, 8.25, 20.71], [-5.85, 4.09, 20.71], [-7.32, 2.11, 20.8], [-10.25, 4.02, 22.7], [-8.78, 6.19, 22.79], [-8.78, 2.03, 22.79], [-10.25, 0.04, 22.88], [-7.38, 1.95, 24.8], [-11.66, 4.13, 24.88], [-0.02, 8.25, 24.89], [-7.25, 6.26, 24.93], [-10.24, 8.17, 26.89], [-8.87, 2.1, 26.97], [-8.67, 6.29, 26.9], [-10.15, 4.35, 27.06], [-7.3, 5.98, 29.09], [-10.61, 7.75, 29.47], [-11.19, 4.72, 29.24], [-7.36, 2.08, 29.12], [-0.9, 5.03, 52.55], [-11.04, 3.15, 52.02], [-1.63, 2.28, 51.84], [-11.69, 0.44, 51.29], [-10.81, 5.94, 51.18], [-1.46, 4.37, 50.38], [-1.42, 6.91, 50.66], [-11.49, 2.33, 49.85], [-10.59, 7.78, 49.41], [-9.21, 5.82, 48.82], [-11.48, 5.09, 48.83], [-1.94, 5.84, 48.02], [-0.96, 3.07, 47.95], [-11.19, 7.19, 47.19], [-3.39, 4.05, 47.19], [-9.58, 5.0, 46.61], [-0.78, 5.03, 46.12], [-11.17, 3.06, 45.54], [-1.72, 2.26, 45.54], [-3.89, 3.05, 44.75], [-10.71, 5.83, 44.7], [-1.44, 4.42, 43.91], [-1.44, 6.82, 43.91], [-11.53, 2.23, 43.33], [-2.73, 2.26, 42.84], [-9.22, 5.83, 42.26], [-11.48, 5.03, 42.26], [-1.94, 5.82, 41.47], [-0.95, 3.06, 41.42], [-11.19, 7.19, 40.63], [-3.39, 4.05, 40.63], [-9.58, 5.0, 40.05], [-0.78, 5.03, 39.56], [-11.17, 3.06, 38.98], [-1.72, 2.26, 38.98], [-3.89, 3.05, 38.19], [-10.71, 5.83, 38.14], [-1.44, 4.42, 37.35], [-1.44, 6.82, 37.35], [-11.53, 2.23, 36.77], [-2.73, 2.26, 36.28], [-9.22, 5.83, 35.7], [-11.48, 5.03, 35.7], [-1.94, 5.84, 34.92], [-0.96, 3.08, 34.87], [-11.19, 7.14, 34.11], [-3.4, 4.08, 34.07], [-9.57, 5.06, 33.47], [-0.81, 5.0, 33.01], [-11.11, 3.08, 32.48], [-1.72, 2.26, 32.46], [-3.9, 3.14, 31.39], [-10.81, 5.8, 31.48], [-1.37, 4.19, 30.74], [-1.4, 6.84, 30.99], [-11.55, 2.24, 30.33], [-4.8, 7.8, 52.55], [-3.24, 5.92, 52.02], [-5.53, 5.05, 51.84], [-3.89, 3.21, 51.29], [-3.01, 0.4, 51.18], [-5.37, 7.14, 50.38], [-5.32, 1.37, 50.66], [-3.68, 5.1, 49.85], [-2.79, 2.24, 49.41], [-1.4, 0.28, 48.82], [-3.67, 7.86, 48.83], [-5.84, 0.3, 48.02], [-4.86, 5.84, 47.95], [-3.39, 1.65, 47.19], [-7.29, 6.82, 47.19], [-1.78, 7.77, 46.61], [-4.68, 7.8, 46.12], [-3.37, 5.83, 45.54], [-5.63, 5.03, 45.54], [-7.79, 5.82, 44.75], [-2.9, 0.29, 44.7], [-5.34, 7.19, 43.91], [-5.34, 1.28, 43.91], [-3.73, 5.0, 43.33], [-6.64, 5.03, 42.84], [-1.42, 0.29, 42.26], [-3.67, 7.8, 42.26], [-5.84, 0.28, 41.47], [-4.85, 5.83, 41.42], [-3.39, 1.65, 40.63], [-7.29, 6.82, 40.63], [-1.78, 7.77, 40.05], [-4.68, 7.8, 39.56], [-3.37, 5.83, 38.98], [-5.63, 5.03, 38.98], [-7.79, 5.82, 38.19], [-2.9, 0.29, 38.14], [-5.34, 7.19, 37.35], [-5.34, 1.28, 37.35], [-3.73, 5.0, 36.77], [-6.64, 5.03, 36.28], [-1.42, 0.29, 35.7], [-3.67, 7.8, 35.7], [-5.82, 0.3, 34.95], [-4.87, 5.84, 34.86], [-3.43, 1.71, 34.04], [-7.28, 6.8, 34.12], [-1.75, 7.84, 33.49], [-4.7, 7.74, 33.05], [-3.31, 5.87, 32.45], [-5.65, 4.98, 32.33], [-7.85, 5.82, 31.59], [-2.94, 0.34, 31.56], [-5.39, 7.0, 30.78], [-5.24, 1.14, 31.22], [-3.57, 5.39, 30.23], [-8.7, 2.26, 52.55], [-7.14, 0.38, 52.02], [-9.43, 7.82, 51.84], [-7.79, 5.98, 51.29], [-6.91, 3.17, 51.18], [-9.27, 1.6, 50.38], [-9.23, 4.14, 50.66], [-7.59, 7.87, 49.85], [-6.69, 5.01, 49.41], [-5.3, 3.05, 48.82], [-7.58, 2.32, 48.83], [-9.74, 3.07, 48.02], [-8.77, 0.3, 47.95], [-7.29, 4.42, 47.19], [-11.19, 1.28, 47.19], [-5.68, 2.23, 46.61], [-8.59, 2.26, 46.12], [-7.27, 0.29, 45.54], [-9.53, 7.8, 45.54], [-11.7, 0.28, 44.75], [-6.81, 3.06, 44.7], [-9.24, 1.65, 43.91], [-9.24, 4.05, 43.91], [-7.63, 7.77, 43.33], [-10.54, 7.8, 42.84], [-5.32, 3.06, 42.26], [-7.58, 2.26, 42.26], [-9.74, 3.05, 41.47], [-8.76, 0.29, 41.42], [-7.29, 4.42, 40.63], [-11.19, 1.28, 40.63], [-5.68, 2.23, 40.05], [-8.59, 2.26, 39.56], [-7.27, 0.29, 38.98], [-9.53, 7.8, 38.98], [-11.7, 0.28, 38.19], [-6.81, 3.06, 38.14], [-9.24, 1.65, 37.35], [-9.24, 4.05, 37.35], [-7.63, 7.77, 36.77], [-10.54, 7.8, 36.28], [-5.32, 3.06, 35.7], [-7.58, 2.26, 35.7], [-9.73, 3.06, 34.93], [-8.77, 0.28, 34.87], [-7.28, 4.4, 34.02], [-11.2, 1.26, 34.12], [-5.73, 2.31, 33.51], [-8.62, 2.2, 33.04], [-7.21, 0.3, 32.52], [-9.54, 7.73, 32.46], [-11.69, 0.33, 31.75], [-6.86, 3.0, 31.48], [-9.22, 1.58, 30.77], [-9.23, 3.98, 31.08], [-7.8, 7.92, 30.42]], "relaxed_positions_A": [[-1.55, 1.82, 7.93], [-6.28, 4.05, 8.7], [-0.43, 8.14, 8.74], [-1.75, 6.2, 8.11], [-4.4, 8.08, 10.26], [-2.91, 1.93, 10.21], [-2.93, 6.1, 10.26], [-4.37, 4.1, 10.45], [-1.48, 6.02, 12.3], [-5.88, 8.2, 12.43], [-5.87, 4.03, 12.43], [-1.5, 2.05, 12.47], [-4.39, 3.96, 14.39], [-2.93, 6.12, 14.48], [-2.93, 1.97, 14.48], [-4.39, 8.29, 14.57], [-1.46, 1.9, 16.47], [0.0, 4.06, 16.56], [-5.85, 8.22, 16.56], [-1.46, 6.23, 16.65], [-4.39, 8.14, 18.55], [-2.93, 2.0, 18.64], [-2.93, 6.16, 18.64], [-4.39, 4.17, 18.73], [-1.46, 6.08, 20.63], [-5.85, 8.25, 20.71], [0.0, 4.09, 20.71], [-1.46, 2.11, 20.8], [-4.39, 4.02, 22.7], [-2.93, 6.19, 22.79], [-2.93, 2.03, 22.79], [-4.39, 0.04, 22.88], [-1.42, 1.97, 24.84], [-5.85, 4.04, 24.88], [-5.91, 8.3, 24.78], [-1.49, 6.25, 24.96], [-4.25, 8.22, 26.55], [-2.85, 2.13, 27.06], [-3.08, 6.09, 26.86], [-4.53, 4.13, 27.14], [-1.54, 6.06, 28.74], [-5.67, 0.13, 28.59], [-5.6, 3.86, 29.5], [-2.24, 1.96, 29.71], [-7.4, 1.82, 7.93], [-0.42, 4.05, 8.7], [-6.29, 8.14, 8.74], [-7.6, 6.2, 8.11], [-10.25, 8.08, 10.26], [-8.76, 1.93, 10.21], [-8.78, 6.1, 10.26], [-10.23, 4.1, 10.45], [-7.33, 6.02, 12.3], [-0.02, 8.2, 12.43], [-0.01, 4.03, 12.43], [-7.36, 2.05, 12.47], [-10.25, 3.96, 14.39], [-8.78, 6.12, 14.48], [-8.78, 1.97, 14.48], [-10.25, 8.29, 14.57], [-7.32, 1.9, 16.47], [-5.85, 4.06, 16.56], [0.0, 8.22, 16.56], [-7.32, 6.23, 16.65], [-10.25, 8.14, 18.55], [-8.78, 2.0, 18.64], [-8.78, 6.16, 18.64], [-10.25, 4.17, 18.73], [-7.32, 6.08, 20.63], [0.0, 8.25, 20.71], [-5.85, 4.09, 20.71], [-7.32, 2.11, 20.8], [-10.25, 4.02, 22.7], [-8.78, 6.19, 22.79], [-8.78, 2.03, 22.79], [-10.25, 0.04, 22.88], [-7.38, 1.94, 24.78], [-11.67, 4.15, 24.9], [-0.02, 8.24, 24.89], [-7.25, 6.26, 24.93], [-10.26, 8.11, 26.89], [-8.91, 2.03, 26.92], [-8.62, 6.26, 26.95], [-10.14, 4.32, 27.05], [-7.16, 5.92, 29.15], [-10.69, 7.74, 29.47], [-11.19, 4.66, 29.26], [-7.39, 2.15, 29.04], [-0.94, 5.04, 52.59], [-11.09, 3.17, 52.06], [-1.67, 2.3, 51.89], [-11.74, 0.45, 51.34], [-10.86, 5.95, 51.22], [-1.51, 4.38, 50.43], [-1.47, 6.92, 50.71], [-11.53, 2.34, 49.9], [-10.64, 7.8, 49.45], [-9.25, 5.84, 48.86], [-11.52, 5.1, 48.87], [-1.98, 5.85, 48.06], [-1.01, 3.08, 48.0], [-11.24, 7.2, 47.24], [-3.43, 4.07, 47.23], [-9.63, 5.02, 46.66], [-0.83, 5.04, 46.17], [-11.22, 3.08, 45.59], [-1.77, 2.27, 45.59], [-3.94, 3.07, 44.8], [-10.75, 5.85, 44.75], [-1.48, 4.43, 43.96], [-1.48, 6.84, 43.95], [-11.58, 2.25, 43.38], [-2.78, 2.27, 42.89], [-9.27, 5.85, 42.31], [-11.53, 5.04, 42.31], [-1.98, 5.84, 41.52], [-1.0, 3.08, 41.47], [-11.24, 7.2, 40.68], [-3.43, 4.07, 40.67], [-9.63, 5.02, 40.1], [-0.83, 5.04, 39.61], [-11.22, 3.08, 39.03], [-1.77, 2.27, 39.03], [-3.94, 3.07, 38.24], [-10.75, 5.85, 38.19], [-1.48, 4.43, 37.4], [-1.48, 6.84, 37.39], [-11.58, 2.25, 36.82], [-2.78, 2.27, 36.33], [-9.27, 5.85, 35.74], [-11.53, 5.04, 35.75], [-1.98, 5.84, 34.95], [-1.0, 3.09, 34.9], [-11.23, 7.14, 34.16], [-3.46, 4.1, 34.08], [-9.61, 5.04, 33.53], [-0.82, 5.01, 33.05], [-11.14, 3.05, 32.49], [-1.77, 2.34, 32.47], [-3.94, 3.17, 31.46], [-10.79, 5.78, 31.56], [-1.43, 4.33, 30.8], [-1.45, 6.89, 31.0], [-11.61, 2.22, 30.28], [-4.85, 7.81, 52.59], [-3.28, 5.94, 52.06], [-5.57, 5.07, 51.89], [-3.93, 3.22, 51.34], [-3.05, 0.41, 51.22], [-5.41, 7.16, 50.43], [-5.37, 1.38, 50.71], [-3.73, 5.11, 49.9], [-2.83, 2.26, 49.45], [-1.45, 0.3, 48.86], [-3.72, 7.87, 48.87], [-5.89, 0.31, 48.06], [-4.91, 5.85, 48.0], [-3.43, 1.66, 47.24], [-7.34, 6.84, 47.23], [-1.82, 7.79, 46.66], [-4.73, 7.81, 46.17], [-3.41, 5.85, 45.59], [-5.67, 5.04, 45.59], [-7.84, 5.84, 44.8], [-2.95, 0.31, 44.75], [-5.39, 7.2, 43.96], [-5.38, 1.3, 43.95], [-3.77, 5.02, 43.38], [-6.68, 5.04, 42.89], [-1.46, 0.31, 42.31], [-3.72, 7.81, 42.31], [-5.89, 0.3, 41.52], [-4.9, 5.85, 41.47], [-3.43, 1.66, 40.68], [-7.34, 6.84, 40.67], [-1.82, 7.79, 40.1], [-4.73, 7.81, 39.61], [-3.41, 5.85, 39.03], [-5.67, 5.04, 39.03], [-7.84, 5.84, 38.24], [-2.95, 0.31, 38.19], [-5.39, 7.2, 37.4], [-5.38, 1.3, 37.39], [-3.77, 5.02, 36.82], [-6.68, 5.04, 36.33], [-1.46, 0.31, 35.74], [-3.72, 7.81, 35.75], [-5.86, 0.31, 34.98], [-4.91, 5.85, 34.91], [-3.44, 1.72, 34.09], [-7.32, 6.83, 34.15], [-1.78, 7.84, 33.52], [-4.73, 7.81, 33.07], [-3.38, 5.95, 32.5], [-5.64, 4.97, 32.39], [-7.82, 5.81, 31.63], [-2.95, 0.39, 31.6], [-5.4, 7.06, 30.8], [-5.27, 1.19, 31.19], [-3.63, 5.37, 30.28], [-8.75, 2.27, 52.59], [-7.19, 0.4, 52.06], [-9.48, 7.84, 51.89], [-7.83, 5.99, 51.34], [-6.95, 3.18, 51.22], [-9.32, 1.61, 50.43], [-9.27, 4.15, 50.71], [-7.63, 7.88, 49.9], [-6.74, 5.03, 49.45], [-5.35, 3.07, 48.86], [-7.62, 2.33, 48.87], [-9.79, 3.08, 48.06], [-8.81, 0.31, 48.0], [-7.34, 4.43, 47.24], [-11.24, 1.3, 47.23], [-5.72, 2.25, 46.66], [-8.63, 2.27, 46.17], [-7.32, 0.31, 45.59], [-9.57, 7.81, 45.59], [-11.74, 0.3, 44.8], [-6.85, 3.08, 44.75], [-9.29, 1.66, 43.96], [-9.29, 4.07, 43.95], [-7.68, 7.79, 43.38], [-10.58, 7.81, 42.89], [-5.36, 3.08, 42.31], [-7.62, 2.27, 42.31], [-9.79, 3.07, 41.52], [-8.8, 0.31, 41.47], [-7.34, 4.43, 40.68], [-11.24, 1.3, 40.67], [-5.72, 2.25, 40.1], [-8.63, 2.27, 39.61], [-7.32, 0.31, 39.03], [-9.57, 7.81, 39.03], [-11.74, 0.3, 38.24], [-6.85, 3.08, 38.19], [-9.29, 1.66, 37.4], [-9.29, 4.07, 37.39], [-7.68, 7.79, 36.82], [-10.58, 7.81, 36.33], [-5.36, 3.08, 35.74], [-7.62, 2.27, 35.75], [-9.77, 3.07, 34.96], [-8.82, 0.3, 34.91], [-7.33, 4.44, 34.11], [-11.25, 1.28, 34.14], [-5.74, 2.29, 33.56], [-8.7, 2.2, 33.03], [-7.28, 0.29, 32.53], [-9.58, 7.71, 32.5], [-11.68, 0.31, 31.79], [-6.88, 3.0, 31.63], [-9.29, 1.62, 30.71], [-9.22, 3.99, 31.08], [-7.88, 7.91, 30.42]], "largest_force_eV_per_A": 0.052}, "notes_on_the_results": {"warnings": ["Alone, the slab of RuSi has states deep in its gap, as a face that isn't fully reconstructed does. Its bare levels, the dipole and the work may therefore be far from a real surface's, and so may the line-up where the crystals hardly bond.", "The joined cell has next to no gap in r²SCAN, so the offsets depend on how the states there are filled.", "The joined cell has rearranged, moving an atom of In in AlInAs₂ by 1.3 Å, and another search could end elsewhere.", "The crystals have begun to react or mix, and the values include that. These atoms have lost at least half of their shortest bonds to their own crystal, and are bonded to the other: 1 As of AlInAs₂ (from Al to Si)."]}, "run_times": ["structure search with the learned potential PET-MAD and D3 (256 atoms): 486 s on 16 vCPUs (AMD EPYC).", "r²SCAN+rVV10 potentials and edges of a bulk crystal in our DFT code, 2 runs (4 to 8 atoms): 4 to 6 s each on 16 vCPUs (AMD EPYC).", "HSE06 band edges of a bulk crystal in our DFT code, 2 runs (4 to 8 atoms): 7 to 9 s each on 16 vCPUs (AMD EPYC).", "r²SCAN+rVV10 relaxation of a slab in our DFT code, 3 runs (88 to 256 atoms): 66 to 2,518 s each on 16 vCPUs (AMD EPYC).", "r²SCAN+rVV10 single point of a slab in our DFT code (256 atoms): 450 s on 60 vCPUs (Intel Xeon).", "r²SCAN+rVV10 single point of a slab in our DFT code, 2 runs (88 to 168 atoms): 70 to 262 s each on 16 vCPUs (AMD EPYC)."]}